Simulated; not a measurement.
{"material": "P-6m2 TaN(10-10) on P6₃/mmc InSe(0001)", "family": "metals on semiconductors and insulators", "design": {"substrate": "InSe", "film": "TaN P-6m2", "fit": 1}, "method": "One abrupt interface between two stoichiometric slabs in vacuum, at 0 K, with the film strained to the substrate. Indices are on the axes of each space group's standard setting. Each crystal was relaxed beforehand in r²SCAN+rVV10 in VASP. The learned potential PET-MAD ranked its faces and endings, and with D3 chose the arrangement, and but for magnetic metals and some other magnets set the film's thinning and inner displacements and each slab's far face, which DFT holds as they are. r²SCAN+rVV10 in our DFT code (PAW, 480 eV, dipole correction) relaxed up to 6 Å on each side of the interface, and the same atoms of each slab alone, for up to three pairs of endings. The values are those of the pair with the highest work of separation less the cost of its two cuts, which is the potential's less what the bare slabs gain in DFT. Band edges are those of the unstrained bulk crystals in HSE06, plus any spin–orbit shift from r²SCAN in VASP, lined up by the atoms' potentials in each slab's middle, and followed to the interface along any field there.", "check_against_measurements": {"summary": "The barriers were compared with published measurements on 249 pairs, whatever face was measured and with a pair's two barriers related by its measured gap, and were 0.45 eV off for electrons and 0.53 for holes (root mean square), with the largest misses on wide gaps. Their differences between two substrates under one metal beat predicting none, though for electrons only narrowly without the gaps of over 5 eV, but those between two metals on one substrate didn't: they were 0.44 eV off against 0.38, though 70% of those measured at 0.2 eV or more had the right sign. The works were compared with those of 62 pairs, mostly from liquid drops on ceramics or glass and then raised by 28% (the median by which the solid metals' calculated surface energies exceed their liquids' measured surface tensions), and were 0.76 J/m² too high on average, most of all on nitrides, SiC and diamond, and their differences were worse than predicting none (1.04 against 0.54 J/m²). The dipole is unchecked. Where two metals' barriers were calculated to differ by 0.65 eV or more, the measured difference was typically a third of that, so a ranking of metals is the calculation's, and may not hold in real contacts. The 25 electron barriers that were calculated at 0.6 eV or less, with 1.5 eV or more for holes, were 0.5 eV too low on average. About a fifth of the library was added after this comparison: most of its magnets, ordered alloys and semimetals, every crystal of over 24 atoms, and those with Pr, Nd or a noble gas. Eleven electron barriers with those metals, seven of them Cr's, were then 0.77 eV off, or 0.43 without Cr on BN, which was 2.2 eV too low. Three more were stopped unfinished.", "properties": {"electron barrier": {"bar": "missed, with an error in a change of substrate of 0.63 eV, against a bar of 0.40 and 1.31 for predicting no change", "least_change_taken_as_resolved": "0.65 eV"}, "hole barrier": {"bar": "missed, with an error in a change of substrate of 0.80 eV, against a bar of 0.40 and 1.71 for predicting no change", "least_change_taken_as_resolved": "0.8 eV"}}, "failed": {"a barrier's change between two metals on one substrate": "an error of 0.44 eV, against a bar of 0.40 and 0.38 for predicting no change", "work of separation": "an error in a change of 1.04 J/m², against a bar of 0.45 and 0.54 for predicting no change"}}, "known_limit": "Against measurements of liquid metals on crystals with a gap, this method's works of separation did worse than predicting no change. They are those of ideal, clean faces, and can be many times the measured ones, above all on diamond, SiC and nitrides.", "warnings": ["Nothing tests how far the two crystals would react in time, or whether this interface could be grown. Other faces, endings or oxygen contents can give very different values."], "substrate": {"formula": "InSe", "space_group": "P6_3/mmc", "lattice_lengths_A": [4.026, 4.026, 16.911], "face": "(0001)", "cells_in_the_ending": 1, "outer_planes_before_relaxing": "Se, In at 1.3 Å", "on_the_relaxed_bare_face": "each element's outermost atom lies at a depth of 0.0 Å for Se and 1.3 Å for In", "hse06_gap_eV": 1.12, "r2scan_rvv10_gap_without_spin_orbit_coupling_eV": 0.81, "spin_orbit_coupling_included": true, "bare_ionisation_energy_eV": 5.69, "bare_electron_affinity_eV": 4.57}, "film": {"formula": "TaN", "space_group": "P-6m2", "lattice_lengths_A": [2.931, 2.931, 2.881], "face": "(10-10)", "cells_in_the_ending": 1, "outer_planes_before_relaxing": "N, Ta at 0.8 Å, N at 2.5 Å", "on_the_relaxed_bare_face": "each element's outermost atom lies at a depth of 0.0 Å for N and 0.6 Å for Ta", "note": "The lattice lengths are the unstrained crystal's, and the bare levels the strained film's.", "bare_work_function_eV": 5.47}, "fit": "5 cells of TaN(10-10) on 3 of InSe(0001), with [1-213] along [11-20], in 42.1 Å² and 86 atoms; the film is strained by +2.0% and −2.2% in the plane and +0.3% along its normal", "values": {"electron_barrier_eV": 0.87, "hole_barrier_eV": 0.25, "work_of_separation_J_per_m2": 0.32, "shortest_distance_across_A": 3.26, "interface_dipole_eV": 0.03}, "standard_errors": {}, "definitions": {"electron_barrier_eV": "The substrate's conduction edge less the Fermi level.", "hole_barrier_eV": "The Fermi level less the substrate's valence edge.", "work_of_separation_J_per_m2": "The energy to part the interface into two relaxed slabs, with the film still strained.", "shortest_distance_across_A": "The shortest distance between an atom of the substrate and one of the film.", "interface_dipole_eV": "How far joining raises the film's levels against the substrate's, from where a common vacuum level puts them."}, "search": ["the learned potential PET-MAD, with D3's dispersion, relaxed 32 placings, and has a work of separation of 0.29 J/m² for this one", "InSe ends, before relaxing and in one cell of its face, in Se, In at 1.3 Å", "TaN ends, before relaxing and in one cell of its face, in N, Ta at 0.8 Å, N at 2.5 Å"], "other_endings": [], "bonding": "shortest distance across 3.26 Å (N–Se, the film's atom first); contacts within 1.17 times their covalent radii and 0.7 Å of both atoms' shortest: none", "structure": {"cell_A": [[4.026, 0.0, 0.0], [-2.013, 10.459, 0.0], [0.0, 0.0, 50.4]], "symbols": "Se In In Se Se In In Se Se In In Se Se In In Se Se In In Se Se In In Se Se In In Se Se In In Se Se In In Se Ta N Ta N Ta N Ta N Ta N Ta N Ta N Ta N Ta N Ta N Ta N Ta N Ta N Ta N Ta N Ta N Ta N Ta N Ta N Ta N Ta N Ta N Ta N Ta N Ta N", "substrate_atoms": 36, "positions_from_the_learned_potential_A": [[0.01, 2.33, 7.12], [2.02, 1.17, 8.39], [2.01, 1.16, 11.19], [0.0, 2.32, 12.46], [2.01, 1.16, 15.58], [0.0, 2.32, 16.85], [0.0, 2.32, 19.64], [2.01, 1.16, 20.91], [0.0, 2.32, 24.04], [2.01, 1.17, 25.31], [2.0, 1.19, 28.1], [-0.02, 2.33, 29.39], [2.02, 5.82, 7.12], [0.01, 4.66, 8.39], [0.0, 4.65, 11.19], [2.01, 5.81, 12.46], [0.0, 4.65, 15.58], [2.01, 5.81, 16.85], [2.01, 5.81, 19.64], [0.0, 4.65, 20.91], [2.01, 5.81, 24.04], [-0.0, 4.65, 25.3], [-0.01, 4.63, 28.09], [2.0, 5.79, 29.33], [0.01, 9.3, 7.12], [2.02, 8.14, 8.39], [2.01, 8.13, 11.19], [0.0, 9.3, 12.46], [2.01, 8.13, 15.58], [0.0, 9.3, 16.85], [0.0, 9.3, 19.64], [2.01, 8.13, 20.91], [0.0, 9.3, 24.04], [2.01, 8.13, 25.3], [2.0, 8.14, 28.1], [-0.01, 9.32, 29.33], [1.95, 4.46, 43.28], [1.94, 6.55, 42.44], [0.94, 5.5, 40.76], [0.94, 7.59, 39.9], [1.95, 4.45, 38.22], [1.95, 6.54, 37.37], [0.95, 5.49, 35.67], [0.95, 7.59, 34.85], [-0.06, 6.54, 33.08], [1.95, 6.55, 32.48], [1.95, 8.64, 43.28], [3.96, 0.27, 42.44], [0.94, 9.68, 40.76], [2.95, 1.32, 39.9], [1.95, 8.63, 38.22], [3.96, 0.27, 37.37], [0.95, 9.68, 35.67], [2.96, 1.31, 34.83], [1.95, 0.26, 33.06], [3.97, 0.25, 32.45], [-0.07, 6.55, 43.28], [-0.07, 8.64, 42.44], [-1.07, 7.59, 40.76], [-1.07, 9.68, 39.9], [-0.06, 6.54, 38.22], [-0.06, 8.63, 37.37], [-1.07, 7.59, 35.67], [-1.07, 9.68, 34.84], [1.95, 8.63, 33.08], [-0.06, 8.62, 32.48], [-0.07, 2.37, 43.28], [-0.07, 4.46, 42.44], [2.95, 3.41, 40.76], [2.95, 5.5, 39.9], [-0.06, 2.36, 38.22], [-0.06, 4.45, 37.37], [2.96, 3.4, 35.66], [2.96, 5.49, 34.84], [1.95, 4.45, 33.06], [-0.06, 4.46, 32.45], [1.95, 0.28, 43.28], [1.94, 2.36, 42.44], [0.94, 1.32, 40.76], [0.94, 3.41, 39.9], [1.95, 0.27, 38.22], [1.95, 2.36, 37.37], [0.95, 1.31, 35.66], [0.95, 3.4, 34.83], [-0.06, 2.36, 33.02], [1.95, 2.36, 32.45]], "relaxed_positions_A": [[0.01, 2.33, 7.12], [2.02, 1.17, 8.39], [2.01, 1.16, 11.19], [0.0, 2.32, 12.46], [2.01, 1.16, 15.58], [0.0, 2.32, 16.85], [0.0, 2.32, 19.64], [2.01, 1.16, 20.91], [0.0, 2.32, 24.04], [2.01, 1.17, 25.31], [2.0, 1.19, 28.09], [-0.01, 2.33, 29.38], [2.02, 5.82, 7.12], [0.01, 4.66, 8.39], [0.0, 4.65, 11.19], [2.01, 5.81, 12.46], [0.0, 4.65, 15.58], [2.01, 5.81, 16.85], [2.01, 5.81, 19.64], [0.0, 4.65, 20.91], [2.01, 5.81, 24.04], [-0.0, 4.65, 25.3], [-0.01, 4.63, 28.08], [2.01, 5.8, 29.32], [0.01, 9.3, 7.12], [2.02, 8.14, 8.39], [2.01, 8.13, 11.19], [0.0, 9.3, 12.46], [2.01, 8.13, 15.58], [0.0, 9.3, 16.85], [0.0, 9.3, 19.64], [2.01, 8.13, 20.91], [0.0, 9.3, 24.04], [2.01, 8.13, 25.3], [2.01, 8.14, 28.08], [-0.0, 9.31, 29.32], [1.95, 4.46, 43.29], [1.95, 6.55, 42.45], [0.94, 5.5, 40.77], [0.94, 7.59, 39.91], [1.95, 4.45, 38.23], [1.95, 6.54, 37.38], [0.95, 5.49, 35.68], [0.95, 7.59, 34.85], [-0.06, 6.54, 33.1], [1.95, 6.55, 32.5], [1.95, 8.64, 43.29], [3.96, 0.27, 42.45], [0.94, 9.68, 40.77], [2.95, 1.31, 39.91], [1.95, 8.63, 38.23], [3.97, 0.27, 37.38], [0.95, 9.68, 35.68], [2.96, 1.31, 34.83], [1.95, 0.27, 33.08], [3.96, 0.25, 32.48], [-0.06, 6.55, 43.29], [-0.07, 8.64, 42.45], [-1.07, 7.59, 40.77], [-1.07, 9.68, 39.91], [-0.06, 6.54, 38.23], [-0.06, 8.63, 37.38], [-1.07, 7.59, 35.69], [-1.07, 9.68, 34.84], [1.95, 8.63, 33.1], [-0.06, 8.62, 32.5], [-0.06, 2.37, 43.29], [-0.07, 4.45, 42.45], [2.96, 3.41, 40.77], [2.95, 5.5, 39.91], [-0.06, 2.36, 38.23], [-0.06, 4.45, 37.38], [2.96, 3.4, 35.67], [2.96, 5.49, 34.84], [1.96, 4.45, 33.08], [-0.06, 4.46, 32.47], [1.95, 0.27, 43.29], [1.95, 2.36, 42.45], [0.94, 1.32, 40.77], [0.94, 3.4, 39.91], [1.95, 0.27, 38.23], [1.95, 2.36, 37.38], [0.95, 1.31, 35.67], [0.95, 3.4, 34.83], [-0.06, 2.36, 33.06], [1.95, 2.36, 32.47]], "largest_force_eV_per_A": 0.07}, "run_times": ["structure search with the learned potential PET-MAD and D3 (86 atoms): 188 s on 16 vCPUs (AMD EPYC).", "r²SCAN+rVV10 potentials and edges of a bulk crystal in our DFT code (8 atoms): 8 s on 16 vCPUs (Intel Xeon).", "HSE06 band edges of a bulk crystal in our DFT code (8 atoms): 14 s on 16 vCPUs (Intel Xeon).", "r²SCAN+rVV10 relaxation of a slab in our DFT code, 3 runs (36 to 86 atoms): 28 to 159 s each on 16 vCPUs (AMD EPYC, Intel Xeon).", "r²SCAN+rVV10 single point of a slab in our DFT code, 3 runs (36 to 86 atoms): 62 to 251 s each on 16 vCPUs (AMD EPYC)."]}